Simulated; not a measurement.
{"series": "Paramagnetic pairs with Ge on a site of Si in silicon, at the charge -1", "what_changes": "its partner (a small v is a vacancy)", "about": "These values are gathered from the members' own records, and the series may have further members that aren't given here. A pair of members is compared in the methods that have both. The methods disagree on it if two put it in opposite orders, each by more than any stated margin, and it's otherwise too close to tell if one is within that margin. Signs are counted likewise. A percentage is null where the mean size is within the margin. Agreement between methods doesn't show that they're right.", "quantities": [{"quantity": "the principal hyperfine coupling of ²⁹Si, for the shell and along the axis where it's largest in HSE06, in MHz", "methods_and_checks": ["These are calculated by DFT in VASP, in HSE06, a dielectric-dependent PBE0, r²SCAN and PBEsol, all at HSE06's static structure, with no spin–orbit coupling. Even in the hybrids, a small isotropic part can be off by tens of per cent or more for that reason, as each record's tests on radicals show. Each cell has one k-point. For the same spin density a coupling goes as 1/S. Against measured couplings, HSE06's median error in size was 7% for nuclei other than transition-metal guests' own, which passed our check, and 39% for those, which missed it: d³ and d⁵ ions were too small, and the d⁷ and d⁸ ions of Co, Ni and Cu too large."], "members": [{"member": "C_i, S = 1/2", "note": "In PBEsol this coupling differs between the one k-point and a mesh by 13% of the larger.", "HSE06": -210.0, "DD-PBE0": -177.0, "r²SCAN": -236.0, "PBEsol": -142.0}, {"member": "Si_i, S = 1/2", "note": "its one k-point may be rough; its spin is spread widely", "HSE06": -98.7, "DD-PBE0": -90.8, "r²SCAN": -96.0, "PBEsol": -81.8}, {"member": "Zn_Si, S = 1/2", "HSE06": -27.1, "DD-PBE0": -24.5, "r²SCAN": -29.1}, {"member": "v_Si, S = 3/2", "note": "another state is close", "HSE06": -184.0, "DD-PBE0": -168.0, "r²SCAN": -190.0, "PBEsol": -152.0}]}]}